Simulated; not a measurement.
{"formula": "Cu2PdF8", "space_group": "P2_1/c", "property": "magnetic ground state among collinear orders", "method": {"name": "r²SCAN", "program": "dft", "known_error": "On insulators without a U in our tests, it told rightly whether a magnet has a net moment or is an antiferromagnet in 124 of 135, missed measured ordered moments by 0.4 μB on average, and gave an order to 9 of 22 that really have none. Its competing phases and elements may have used any of our builds. Put on one zero, their energies agreed within 0.13 meV per atom in nine of ten, but about one magnetic run in fifty ended in another state."}, "notes": ["The moments are spins alone, and a site's is that within a sphere whose radius is about 0.4 of its atom's shortest bond.", "A label such as F1 counts that element's sites, in the structure's order."], "caution": "Some of these results are doubtful; see the notes after them.", "values": {"magnetic_order": "antiferromagnetic", "kind_of_order_is_decided_in_this_method": true, "net_moment_μB_per_formula_unit": 0.0, "site_moments_μB": {"Cu": [0.74, -0.74], "Pd": [0.06, -0.06], "F1": [0.05, -0.05], "F2": [0.04, -0.04]}, "list_of_orders": [{"order": "the ground state's order (spins opposed in all of the Cu–Cu pairs at 3.19 Å, all at 4.78 Å and none at 4.82 Å)", "energy_meV_per_magnetic_atom": -1.6}, {"order": "spins opposed in all of the Cu–Cu pairs at 3.19 Å, none at 4.78 Å and none at 4.82 Å", "energy_meV_per_magnetic_atom": -1.4}, {"order": "spins opposed in all of the Cu–Cu pairs at 3.19 Å, none at 4.78 Å and all at 4.82 Å", "energy_meV_per_magnetic_atom": -1.2}, {"order": "spins opposed in all of the Cu–Cu pairs at 3.19 Å, all at 4.78 Å and all at 4.82 Å", "energy_meV_per_magnetic_atom": -0.9}, {"order": "parallel spins", "energy_meV_per_magnetic_atom": 0}]}, "structure": {"cell": {"a": 4.92, "b": 11.691, "c": 5.246, "beta": 114.32}, "sites": [["Cu", "4e", 0.3034, 0.1701, 0.6132], ["Pd", "2a", 0, 0, 0], ["F", "4e", 0.0014, 0.5915, 0.1929], ["F", "4e", 0.0777, 0.1381, 0.8343], ["F", "4e", 0.5055, 0.7204, 0.1097], ["F", "4e", 0.5831, 0.0304, 0.7874]], "relaxed_in": "r²SCAN", "starting_structure": "a guess, made by putting other elements into another crystal's structure, and relaxing or resizing it with learned potentials"}, "ground_state": {"method": "r²SCAN", "program": "dft", "energy_above_hull_meV_per_atom": 27}, "notes_on_the_results": {"notes": ["By their coarse meshes of k-points, the list's energies can be several meV off.", "The crystal's relaxation moved far from the starting structure.", "Spins are opposed in all of the Cu–Cu pairs at 3.22 Å. The spins form alternating (1 0 −2) layers, 2.6 Å apart.", "This is the lowest state found from 19 collinear starts. The list's distances and energies, per Cu, are from rougher runs with fewer k-points, on the structure relaxed from parallel spins. With the two compared states relaxed and with the full k-points, this state lies 3.7 meV per Cu below parallel spins. The list leaves out further states, from −0.4 up.", "Without a U, the gap in r²SCAN of a compound with moments on an open d shell can be several times too narrow."]}}